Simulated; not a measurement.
{"material": "Immm V₃B₄(110) on I4₁/amd ScVO₄(100)", "family": "metals on semiconductors and insulators", "design": {"substrate": "ScVO4", "film": "V3B4", "fit": 1}, "method": "One abrupt interface between two stoichiometric slabs in vacuum, at 0 K, with the film strained to the substrate. Indices are on the axes of each space group's standard setting. Each crystal was relaxed beforehand in r²SCAN+rVV10 in VASP. The learned potential PET-MAD ranked its faces and endings, and with D3 chose the arrangement, and but for magnetic metals and some other magnets set the film's thinning and inner displacements and each slab's far face, which DFT holds as they are. r²SCAN+rVV10 in our DFT code (PAW, 480 eV, dipole correction) relaxed up to 6 Å on each side of the interface, and the same atoms of each slab alone, for up to three pairs of endings. The values are those of the pair with the highest work of separation less the cost of its two cuts, which is the potential's less what the bare slabs gain in DFT. Band edges are those of the unstrained bulk crystals in HSE06, plus any spin–orbit shift from r²SCAN in VASP, lined up by the atoms' potentials in each slab's middle, and followed to the interface along any field there.", "check_against_measurements": {"summary": "The barriers were compared with published measurements on 249 pairs, whatever face was measured and with a pair's two barriers related by its measured gap, and were 0.45 eV off for electrons and 0.53 for holes (root mean square), with the largest misses on wide gaps. Their differences between two substrates under one metal beat predicting none, though for electrons only narrowly without the gaps of over 5 eV, but those between two metals on one substrate didn't: they were 0.44 eV off against 0.38, though 70% of those measured at 0.2 eV or more had the right sign. The works were compared with those of 62 pairs, mostly from liquid drops on ceramics or glass and then raised by 28% (the median by which the solid metals' calculated surface energies exceed their liquids' measured surface tensions), and were 0.76 J/m² too high on average, most of all on nitrides, SiC and diamond, and their differences were worse than predicting none (1.04 against 0.54 J/m²). The dipole is unchecked. Where two metals' barriers were calculated to differ by 0.65 eV or more, the measured difference was typically a third of that, so a ranking of metals is the calculation's, and may not hold in real contacts. The 25 electron barriers that were calculated at 0.6 eV or less, with 1.5 eV or more for holes, were 0.5 eV too low on average. About a fifth of the library was added after this comparison: most of its magnets, ordered alloys and semimetals, every crystal of over 24 atoms, and those with Pr, Nd or a noble gas. Eleven electron barriers with those metals, seven of them Cr's, were then 0.77 eV off, or 0.43 without Cr on BN, which was 2.2 eV too low. Three more were stopped unfinished.", "properties": {"electron barrier": {"bar": "missed, with an error in a change of substrate of 0.63 eV, against a bar of 0.40 and 1.31 for predicting no change", "least_change_taken_as_resolved": "0.65 eV"}, "hole barrier": {"bar": "missed, with an error in a change of substrate of 0.80 eV, against a bar of 0.40 and 1.71 for predicting no change", "least_change_taken_as_resolved": "0.8 eV"}}, "failed": {"a barrier's change between two metals on one substrate": "an error of 0.44 eV, against a bar of 0.40 and 0.38 for predicting no change", "work of separation": "an error in a change of 1.04 J/m², against a bar of 0.45 and 0.54 for predicting no change"}}, "known_limit": "Against measurements of liquid metals on crystals with a gap, this method's works of separation did worse than predicting no change. They are those of ideal, clean faces, and can be many times the measured ones, above all on diamond, SiC and nitrides.", "warnings": ["Nothing tests how far the two crystals would react in time, or whether this interface could be grown. Other faces, endings or oxygen contents can give very different values."], "caution": "Some of these results are doubtful; see the notes after them.", "substrate": {"formula": "ScVO4", "space_group": "I4_1/amd", "lattice_lengths_A": [6.775, 6.775, 6.118], "face": "(100)", "cells_in_the_ending": 1, "outer_planes_before_relaxing": "O₂, Sc₂V₂O₄ at 1.3 Å, O₂ at 2.6 Å", "on_the_relaxed_bare_face": "each element's outermost atom lies at a depth of 0.0 Å for O, 1.2 Å for V and 1.3 Å for Sc", "hse06_gap_eV": 4.14, "r2scan_rvv10_gap_without_spin_orbit_coupling_eV": 2.99, "spin_orbit_coupling_included": false, "bare_ionisation_energy_eV": 8.79, "bare_electron_affinity_eV": 4.65}, "film": {"formula": "V3B4", "space_group": "Immm", "lattice_lengths_A": [2.967, 3.022, 13.148], "face": "(110)", "cells_in_the_ending": 1, "outer_planes_before_relaxing": "V₂B₂, VB₂ at 1.1 Å, V₂B₂ at 2.1 Å", "on_the_relaxed_bare_face": "each element's outermost atom lies at a depth of 0.0 Å for B and 0.1 Å for V", "note": "The lattice lengths are the unstrained crystal's, and the bare levels the strained film's.", "bare_work_function_eV": 4.83}, "fit": "3 cells of V₃B₄(110) on 2 of ScVO₄(100), with [3-31] along [01-1], in 82.9 Å² and 249 atoms; the film is strained by +3.0% and −3.7% in the plane and +0.1% along its normal", "values": {"electron_barrier_eV": 0.43, "hole_barrier_eV": 3.71, "work_of_separation_J_per_m2": 1.32, "shortest_distance_across_A": 1.5, "interface_dipole_eV": -0.25}, "standard_errors": {"electron_barrier_eV": 0.2, "hole_barrier_eV": 0.2, "interface_dipole_eV": 0.2}, "definitions": {"electron_barrier_eV": "The substrate's conduction edge less the Fermi level.", "hole_barrier_eV": "The Fermi level less the substrate's valence edge.", "work_of_separation_J_per_m2": "The energy to part the interface into two relaxed slabs, with the film still strained.", "shortest_distance_across_A": "The shortest distance between an atom of the substrate and one of the film.", "interface_dipole_eV": "How far joining raises the film's levels against the substrate's, from where a common vacuum level puts them.", "standard_errors": "Rough allowances for tied endings, a field in a slab, charge in r²SCAN's bands or a semimetal's gap on the k-mesh. They aren't statistical, and leave out the method's own error."}, "search": ["the learned potential PET-MAD, with D3's dispersion, relaxed 32 placings of 2 pairs of endings, and has a work of separation of 1.53 J/m² for this one", "ScVO₄ ends, before relaxing and in one cell of its face, in O₂, Sc₂V₂O₄ at 1.3 Å, O₂ at 2.6 Å", "V₃B₄ ends, before relaxing and in one cell of its face, in V₂B₂, VB₂ at 1.1 Å, V₂B₂ at 2.1 Å"], "other_endings": ["in the same DFT with V₃B₄ ending in VB₂, V₂B₂ at 1.1 Å, VB₂ at 2.1 Å, which ranks 0.26 J/m² behind: electron barrier 0.33 eV, hole barrier 3.81 eV, dipole −0.31 eV and work of separation 1.06 J/m², with a bare work function of 4.67 eV for V₃B₄ and B–O nearest across (its joined cell's furthest atom, of O, moved 1.56 Å; less sure, for charge in r²SCAN's own bands and a rearranged joined cell)"], "bonding": "shortest distance across 1.50 Å (B–O, the film's atom first); contacts within 1.17 times their covalent radii and 0.7 Å of both atoms' shortest: B–O 2.4 per nm² at 1.50 Å, V–O 7.2 per nm² at 1.90–2.08 Å, B–Sc 2.4 per nm² at 2.59–2.77 Å", "structure": {"cell_A": [[6.118, 6.775, 0.0], [-6.118, 6.775, 0.0], [0.0, 0.0, 44.8]], "symbols": "O O Sc Sc V V O O O O O O O O Sc Sc V V O O O O O O O O Sc Sc V V O O O O O O O O Sc Sc V V O O O O O O O O Sc Sc V V O O O O O O O O Sc Sc V V O O O O O O O O Sc Sc V V O O O O O O O O Sc Sc V V O O O O O O O O Sc Sc V V O O O O O O O O Sc Sc V V O O O O O O O O Sc Sc V V O O O O O O O O Sc Sc V V O O O O O O V B B V V B B V B B V V B B V B B V V B B V B B V V B B V B B V V B B V B B V V B B V B B V V B B V B B V V B B V B B V V B B V B B V V B B V B B V V B B V B B V V B B V B B V V B B V B B V V B B V B B V V B B", "substrate_atoms": 144, "positions_from_the_learned_potential_A": [[-1.22, 10.16, 7.29], [-0.3, 6.77, 7.29], [-4.65, 6.77, 8.61], [-2.99, 10.16, 8.61], [-0.02, 3.39, 8.43], [-1.5, 6.77, 8.44], [1.12, 2.09, 8.39], [-2.65, 8.07, 8.39], [1.12, 4.68, 8.38], [3.47, 5.48, 8.38], [-0.45, 6.77, 9.82], [-1.07, 10.16, 9.82], [-4.16, 6.77, 10.6], [2.64, 3.39, 10.6], [-1.51, 10.16, 11.88], [6.1, 6.77, 11.88], [-3.06, 6.77, 11.91], [1.53, 3.39, 11.91], [4.15, 5.47, 11.91], [0.44, 4.69, 11.91], [-1.97, 8.08, 11.9], [0.44, 2.08, 11.91], [2.62, 3.39, 13.2], [-4.15, 6.77, 13.2], [-1.09, 10.16, 13.97], [-0.44, 6.77, 13.97], [-4.59, 6.77, 15.28], [3.06, 3.39, 15.28], [0.0, 3.39, 15.28], [-1.53, 6.77, 15.28], [1.09, 2.08, 15.28], [-2.62, 8.08, 15.28], [1.09, 4.7, 15.28], [3.5, 5.47, 15.28], [-0.44, 6.77, 16.59], [-1.09, 10.16, 16.59], [-4.15, 6.77, 17.36], [2.62, 3.39, 17.36], [-1.53, 10.16, 18.67], [0.0, 0.0, 18.67], [-3.06, 6.77, 18.67], [1.53, 3.39, 18.67], [4.15, 5.47, 18.67], [0.44, 4.7, 18.67], [-1.97, 8.08, 18.67], [0.44, 2.08, 18.67], [2.62, 3.39, 19.98], [-4.15, 6.77, 19.98], [-1.09, 10.16, 20.75], [-0.44, 6.77, 20.75], [-4.52, 6.78, 22.02], [3.02, 3.38, 21.96], [0.01, 3.38, 22.08], [-1.58, 6.75, 21.97], [1.12, 2.09, 22.09], [-2.62, 8.08, 21.88], [1.16, 4.67, 22.13], [3.55, 5.49, 22.13], [-0.44, 6.73, 23.26], [-1.33, 10.11, 23.26], [-3.44, 6.85, 24.03], [-3.55, 9.59, 24.74], [-1.52, 10.01, 25.25], [5.74, 6.68, 25.56], [-2.87, 6.73, 25.59], [1.46, 3.31, 25.94], [4.01, 5.22, 25.45], [1.06, 4.97, 25.78], [-1.63, 8.01, 26.04], [-0.07, 2.32, 25.97], [2.87, 3.59, 27.25], [-4.52, 6.76, 26.26], [-1.22, 3.38, 7.29], [5.81, 6.77, 7.29], [1.47, 6.77, 8.61], [-2.99, 3.38, 8.61], [-0.02, 10.16, 8.43], [4.61, 6.77, 8.44], [1.12, 8.87, 8.39], [3.47, 8.07, 8.39], [1.12, 11.45, 8.38], [-2.64, 5.48, 8.38], [5.66, 6.77, 9.82], [-1.07, 3.39, 9.82], [1.95, 6.77, 10.6], [2.64, 10.16, 10.6], [-1.51, 3.39, 11.88], [-0.02, 6.77, 11.88], [3.06, 6.77, 11.91], [1.53, 10.16, 11.91], [-1.97, 5.47, 11.91], [0.44, 11.46, 11.91], [4.15, 8.08, 11.9], [0.44, 8.86, 11.91], [2.62, 10.16, 13.2], [1.97, 6.77, 13.2], [-1.09, 3.39, 13.97], [5.68, 6.77, 13.97], [1.53, 6.77, 15.28], [3.06, 10.16, 15.28], [0.0, 10.16, 15.28], [4.59, 6.77, 15.28], [1.09, 8.85, 15.28], [3.5, 8.08, 15.28], [1.09, 11.47, 15.28], [-2.62, 5.47, 15.28], [5.68, 6.77, 16.59], [-1.09, 3.39, 16.59], [1.97, 6.77, 17.36], [2.62, 10.16, 17.36], [-1.53, 3.39, 18.67], [0.0, 6.77, 18.67], [3.06, 6.77, 18.67], [1.53, 10.16, 18.67], [-1.97, 5.47, 18.67], [0.44, 11.47, 18.67], [4.15, 8.08, 18.67], [0.44, 8.85, 18.67], [2.62, 10.16, 19.98], [1.97, 6.77, 19.98], [-1.09, 3.39, 20.75], [5.68, 6.77, 20.75], [1.59, 6.78, 22.07], [-3.02, 3.36, 21.92], [-0.05, 10.15, 22.06], [4.65, 6.78, 22.11], [1.07, 8.87, 22.03], [3.53, 8.07, 22.1], [0.96, 11.51, 22.13], [-2.65, 5.44, 21.92], [5.76, 6.87, 23.46], [-0.98, 3.35, 23.45], [1.96, 6.82, 24.26], [2.67, 10.25, 23.97], [-1.85, 3.26, 25.43], [0.03, 6.71, 25.16], [2.75, 6.32, 25.77], [1.38, 10.16, 25.09], [-1.76, 5.36, 25.51], [0.27, 11.44, 25.28], [3.91, 7.71, 26.01], [0.33, 8.87, 24.89], [2.39, 9.98, 26.46], [1.23, 7.35, 26.83], [3.05, 4.74, 37.37], [-1.08, 10.69, 37.51], [-3.12, 5.58, 37.51], [-0.02, 7.27, 36.46], [-2.06, 8.99, 36.46], [2.01, 2.89, 36.65], [-2.07, 6.6, 36.65], [0.94, 4.74, 35.38], [2.97, 3.85, 35.43], [-1.11, 5.64, 35.43], [-2.14, 7.3, 34.4], [1.94, 2.18, 34.4], [-2.13, 9.68, 34.39], [-0.09, 6.58, 34.39], [2.94, 4.74, 33.31], [-1.14, 10.63, 33.32], [-3.17, 5.63, 33.32], [-0.13, 7.3, 32.28], [-2.18, 8.96, 32.28], [1.91, 2.91, 32.27], [-2.17, 6.58, 32.29], [0.87, 4.75, 31.19], [2.9, 3.87, 31.19], [-1.17, 5.62, 31.22], [-2.22, 7.3, 30.21], [1.88, 2.19, 30.15], [-2.2, 9.69, 30.15], [-0.15, 6.56, 30.16], [2.87, 4.74, 29.1], [-1.19, 10.64, 29.06], [-3.27, 5.59, 29.05], [-0.27, 7.37, 28.13], [-2.18, 8.81, 28.09], [1.87, 2.82, 28.05], [-2.22, 6.55, 28.19], [1.01, 11.52, 37.37], [-3.12, 3.91, 37.51], [0.96, 5.58, 37.51], [4.06, 7.27, 36.46], [2.01, 8.99, 36.46], [-0.03, 9.66, 36.65], [2.01, 6.6, 36.65], [-1.1, 11.52, 35.38], [0.93, 10.62, 35.43], [2.97, 5.64, 35.43], [1.94, 7.3, 34.4], [-0.1, 8.96, 34.4], [1.94, 9.68, 34.39], [3.99, 6.58, 34.39], [0.9, 11.52, 33.31], [-3.17, 3.86, 33.32], [0.9, 5.63, 33.32], [3.94, 7.29, 32.28], [1.91, 8.96, 32.28], [-0.13, 9.68, 32.29], [1.91, 6.58, 32.27], [-1.18, 11.52, 31.22], [0.87, 10.63, 31.23], [2.9, 5.63, 31.2], [1.88, 7.29, 30.15], [-0.17, 8.95, 30.19], [1.88, 9.68, 30.17], [3.91, 6.56, 30.14], [0.81, 11.51, 29.21], [-3.24, 3.87, 29.07], [0.83, 5.62, 28.99], [3.94, 7.42, 28.06], [1.82, 9.01, 28.07], [-0.17, 9.69, 28.13], [1.9, 6.66, 27.99], [-1.03, 4.74, 37.37], [0.96, 3.91, 37.51], [-1.08, 12.35, 37.51], [-4.1, 7.27, 36.46], [-0.02, 2.22, 36.46], [-2.07, 2.89, 36.65], [-0.03, 13.37, 36.65], [-3.14, 4.74, 35.38], [-1.11, 3.85, 35.43], [0.93, 12.41, 35.43], [-0.1, 0.53, 34.4], [3.98, 8.96, 34.4], [-0.09, 2.9, 34.39], [-4.17, 6.58, 34.39], [-1.14, 4.74, 33.31], [0.9, 3.86, 33.32], [4.98, 5.63, 33.32], [-4.21, 7.3, 32.29], [-0.13, 2.19, 32.28], [-2.16, 2.91, 32.29], [-0.13, 13.36, 32.28], [-3.21, 4.74, 31.23], [-1.17, 3.86, 31.22], [0.86, 12.4, 31.23], [-0.17, 0.53, 30.19], [3.92, 8.94, 30.21], [-0.15, 2.92, 30.14], [-4.24, 6.56, 30.18], [-1.22, 4.75, 29.18], [0.82, 3.88, 29.02], [4.89, 5.61, 29.0], [-4.3, 7.23, 28.08], [-0.19, 2.19, 28.0], [-2.13, 2.93, 28.2], [5.91, 6.64, 28.15]], "relaxed_positions_A": [[-1.22, 10.16, 7.29], [-0.3, 6.77, 7.29], [-4.65, 6.77, 8.61], [-2.99, 10.16, 8.61], [-0.02, 3.39, 8.43], [-1.5, 6.77, 8.44], [1.12, 2.09, 8.39], [-2.65, 8.07, 8.39], [1.12, 4.68, 8.38], [3.47, 5.48, 8.38], [-0.45, 6.77, 9.82], [-1.07, 10.16, 9.82], [-4.16, 6.77, 10.6], [2.64, 3.39, 10.6], [-1.51, 10.16, 11.88], [6.1, 6.77, 11.88], [-3.06, 6.77, 11.91], [1.53, 3.39, 11.91], [4.15, 5.47, 11.91], [0.44, 4.69, 11.91], [-1.97, 8.08, 11.9], [0.44, 2.08, 11.91], [2.62, 3.39, 13.2], [-4.15, 6.77, 13.2], [-1.09, 10.16, 13.97], [-0.44, 6.77, 13.97], [-4.59, 6.77, 15.28], [3.06, 3.39, 15.28], [0.0, 3.39, 15.28], [-1.53, 6.77, 15.28], [1.09, 2.08, 15.28], [-2.62, 8.08, 15.28], [1.09, 4.7, 15.28], [3.5, 5.47, 15.28], [-0.44, 6.77, 16.59], [-1.09, 10.16, 16.59], [-4.15, 6.77, 17.36], [2.62, 3.39, 17.36], [-1.53, 10.16, 18.67], [0.0, 0.0, 18.67], [-3.06, 6.77, 18.67], [1.53, 3.39, 18.67], [4.15, 5.47, 18.67], [0.44, 4.7, 18.67], [-1.97, 8.08, 18.67], [0.44, 2.08, 18.67], [2.62, 3.39, 19.98], [-4.15, 6.77, 19.98], [-1.09, 10.16, 20.75], [-0.44, 6.77, 20.75], [-4.58, 6.75, 22.01], [2.99, 3.35, 22.13], [-0.01, 3.36, 22.09], [-1.57, 6.72, 21.98], [1.09, 2.06, 22.05], [-2.63, 8.06, 21.99], [1.13, 4.64, 22.12], [3.51, 5.47, 22.14], [-0.43, 6.6, 23.26], [-1.25, 10.17, 23.27], [-3.74, 6.44, 23.88], [-3.6, 9.86, 24.36], [-1.63, 10.02, 25.25], [5.76, 6.69, 25.6], [-2.98, 6.58, 25.35], [1.47, 3.29, 25.77], [4.04, 5.27, 25.49], [1.15, 4.98, 25.85], [-1.94, 7.9, 25.3], [-0.09, 2.37, 25.97], [2.96, 3.29, 26.96], [-4.47, 7.08, 26.2], [-1.22, 3.38, 7.29], [5.81, 6.77, 7.29], [1.47, 6.77, 8.61], [-2.99, 3.38, 8.61], [-0.02, 10.16, 8.43], [4.61, 6.77, 8.44], [1.12, 8.87, 8.39], [3.47, 8.07, 8.39], [1.12, 11.45, 8.38], [-2.64, 5.48, 8.38], [5.66, 6.77, 9.82], [-1.07, 3.39, 9.82], [1.95, 6.77, 10.6], [2.64, 10.16, 10.6], [-1.51, 3.39, 11.88], [-0.02, 6.77, 11.88], [3.06, 6.77, 11.91], [1.53, 10.16, 11.91], [-1.97, 5.47, 11.91], [0.44, 11.46, 11.91], [4.15, 8.08, 11.9], [0.44, 8.86, 11.91], [2.62, 10.16, 13.2], [1.97, 6.77, 13.2], [-1.09, 3.39, 13.97], [5.68, 6.77, 13.97], [1.53, 6.77, 15.28], [3.06, 10.16, 15.28], [0.0, 10.16, 15.28], [4.59, 6.77, 15.28], [1.09, 8.85, 15.28], [3.5, 8.08, 15.28], [1.09, 11.47, 15.28], [-2.62, 5.47, 15.28], [5.68, 6.77, 16.59], [-1.09, 3.39, 16.59], [1.97, 6.77, 17.36], [2.62, 10.16, 17.36], [-1.53, 3.39, 18.67], [0.0, 6.77, 18.67], [3.06, 6.77, 18.67], [1.53, 10.16, 18.67], [-1.97, 5.47, 18.67], [0.44, 11.47, 18.67], [4.15, 8.08, 18.67], [0.44, 8.85, 18.67], [2.62, 10.16, 19.98], [1.97, 6.77, 19.98], [-1.09, 3.39, 20.75], [5.68, 6.77, 20.75], [1.56, 6.75, 22.14], [-3.04, 3.35, 21.97], [-0.04, 10.14, 22.04], [4.62, 6.77, 22.1], [1.05, 8.82, 22.04], [3.5, 8.05, 22.07], [1.03, 11.46, 22.06], [-2.6, 5.4, 21.82], [5.7, 6.86, 23.45], [-1.03, 3.31, 23.44], [1.9, 6.85, 24.27], [2.62, 10.13, 23.98], [-1.92, 3.17, 25.47], [-0.06, 6.71, 25.21], [2.73, 6.34, 25.76], [1.31, 10.14, 25.1], [-1.8, 5.26, 25.49], [0.31, 11.49, 25.3], [3.92, 7.72, 26.02], [0.22, 8.86, 25.02], [2.33, 10.0, 26.47], [1.22, 7.35, 26.88], [3.11, 4.83, 37.43], [-1.02, 10.77, 37.58], [-3.06, 5.66, 37.58], [0.03, 7.36, 36.53], [-2.01, 9.07, 36.53], [2.07, 2.97, 36.71], [-2.01, 6.68, 36.71], [1.0, 4.83, 35.45], [3.03, 3.93, 35.5], [-1.05, 5.72, 35.5], [-2.08, 7.39, 34.46], [2.0, 2.27, 34.46], [-2.08, 9.76, 34.45], [-0.04, 6.66, 34.46], [3.0, 4.83, 33.38], [-1.08, 10.72, 33.39], [-3.12, 5.71, 33.39], [-0.07, 7.38, 32.35], [-2.12, 9.05, 32.35], [1.97, 2.98, 32.33], [-2.11, 6.66, 32.35], [0.94, 4.82, 31.26], [2.97, 3.95, 31.27], [-1.11, 5.7, 31.28], [-2.15, 7.38, 30.26], [1.94, 2.27, 30.2], [-2.13, 9.8, 30.23], [-0.08, 6.64, 30.25], [2.94, 4.88, 29.24], [-1.15, 10.74, 29.07], [-3.18, 5.69, 29.04], [-0.13, 7.46, 28.28], [-2.12, 8.92, 28.25], [1.96, 2.91, 28.01], [-2.08, 6.69, 28.14], [1.07, 11.6, 37.43], [-3.06, 4.0, 37.58], [1.02, 5.66, 37.58], [4.11, 7.36, 36.53], [2.07, 9.07, 36.53], [0.03, 9.75, 36.71], [2.07, 6.68, 36.71], [-1.04, 11.6, 35.45], [0.99, 10.71, 35.5], [3.03, 5.72, 35.5], [2.0, 7.39, 34.46], [-0.04, 9.04, 34.46], [2.0, 9.76, 34.45], [4.04, 6.66, 34.46], [0.96, 11.6, 33.38], [-3.12, 3.94, 33.39], [0.96, 5.71, 33.39], [4.01, 7.38, 32.34], [1.97, 9.05, 32.35], [-0.07, 9.77, 32.35], [1.97, 6.67, 32.34], [-1.11, 11.61, 31.28], [0.93, 10.72, 31.28], [2.98, 5.72, 31.27], [1.95, 7.39, 30.22], [-0.1, 9.04, 30.27], [1.95, 9.78, 30.22], [3.99, 6.66, 30.2], [0.88, 11.59, 29.23], [-3.17, 3.96, 29.09], [0.91, 5.7, 29.07], [4.0, 7.5, 28.08], [1.91, 9.1, 28.13], [-0.12, 9.75, 28.16], [1.96, 6.7, 28.01], [-0.97, 4.83, 37.43], [1.01, 4.0, 37.58], [-1.02, 12.43, 37.58], [-4.04, 7.36, 36.53], [0.03, 2.3, 36.53], [-2.01, 2.97, 36.71], [0.03, 13.46, 36.71], [-3.08, 4.83, 35.45], [-1.05, 3.93, 35.5], [0.99, 12.5, 35.5], [-0.04, 0.61, 34.46], [4.04, 9.04, 34.46], [-0.04, 2.99, 34.45], [-4.11, 6.66, 34.46], [-1.08, 4.83, 33.38], [0.96, 3.94, 33.39], [5.04, 5.71, 33.39], [-4.15, 7.38, 32.35], [-0.06, 2.27, 32.34], [-2.1, 2.99, 32.34], [-0.07, 13.44, 32.34], [-3.15, 4.83, 31.27], [-1.1, 3.94, 31.26], [0.93, 12.48, 31.26], [-0.09, 0.63, 30.22], [3.99, 9.03, 30.24], [-0.07, 3.01, 30.17], [-4.16, 6.64, 30.21], [-1.13, 4.84, 29.2], [0.91, 3.96, 29.01], [4.95, 5.7, 29.03], [-4.22, 7.3, 28.07], [-0.11, 2.26, 28.02], [-2.06, 3.0, 28.23], [6.0, 6.7, 28.18]], "largest_force_eV_per_A": 0.039}, "notes_on_the_results": {"warnings": ["The Fermi level has reached r²SCAN's own conduction band, whose carriers hold it back, so the barriers are less sure. The edges are read just behind the relaxed atoms."]}, "run_times": ["structure search with the learned potential PET-MAD and D3 (249 atoms): 633 s on 16 vCPUs (Intel Xeon).", "r²SCAN+rVV10 potentials and edges of a bulk crystal in our DFT code (12 atoms): 7 s on 16 vCPUs (AMD EPYC).", "HSE06 band edges of a bulk crystal in our DFT code (12 atoms): 10 s on 16 vCPUs (AMD EPYC).", "r²SCAN+rVV10 relaxation of a slab in our DFT code, 5 runs (105 to 249 atoms): 47 to 962 s each on 16 vCPUs (AMD EPYC, Intel Xeon).", "r²SCAN+rVV10 single point of a slab in our DFT code, 2 runs (249 atoms): 256 to 333 s each on 60 vCPUs (AMD EPYC).", "r²SCAN+rVV10 single point of a slab in our DFT code, 3 runs (105 to 144 atoms): 44 to 120 s each on 16 vCPUs (AMD EPYC)."]}